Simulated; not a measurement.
{"series": "Clusters of 4 atoms on bare β-Si₃N₄(0001)", "what_changes": "the metal", "about": "These values are gathered from the members' own records, and the series may have further members that aren't given here. A pair of members is compared in the methods that have both. The methods disagree on it if two put it in opposite orders, each by more than any stated margin, and it's otherwise too close to tell if one is within that margin. Signs are counted likewise. A percentage is null where the mean size is within the margin. Agreement between methods doesn't show that they're right.", "quantities": [{"quantity": "heaped less flat, for the whole cluster (positive if flat is lower), in eV", "methods_and_checks": ["Slab DFT in our DFT code, on the lowest flat and heaped clusters that a search with learned potentials and DFT found. Each semilocal method relaxed those, and any hybrid's or VASP's values are single points. A positive binding is a gain. One that breaks or much stretches a bond of the slab counts as reacted, and is used only where no other was found, or where most clusters react. A cluster is heaped if an atom sits on top of others, or stands over 1.2 Å above one and clearly further from the slab, so an upright one counts. Any other is called flat, and can be tilted, puckered or even three-dimensional. Either may be a saddle. This method missed our own marks against measurements. In r²SCAN+rVV10, dimers' binding on metals had a median error of 47% (0.09 eV; always guessing the measured median gives 34%), too strong in 6 of 14, with the right sign in 10 of 11 changes over 0.1 eV. Lone atoms' binding, nearly all on metals, had a median error of 26% (0.53 eV; always guessing the measured median gives 15%), too strong in 21 of 26, with the right sign in 48 of 62 changes over 0.1 eV. Whether the flat cluster of six is the lower gave the observed wetting in 50 of 59 pairs, and wrongly said 'wets' in 9 and 'does not wet' in 0, while guessing that metals alone are wetted gets 50. No nitride, silica or passivated face was among these. The search can miss a form's lowest cluster, and the slab, its mesh or a sheet's cell can be too small. A search of twice the effort from another seed, on 25 random pairs whose surface mostly stays intact, ended over 0.1 eV lower for 8 of 129 structures and as much higher for 1 (by at most 1.2 eV, or 11% of that one's binding against free atoms). It found 6 forms that the first hadn't, and missed 3. With a denser mesh (and a metal one layer thicker) or a wider sheet, the binding per atom of 12 clusters of four against free atoms moved by at most 0.09 eV (2%). Heaped less flat moved by at most 0.11 eV (10% of its mean size), but for one case whose new search missed the lowest heap, by 2.0 eV."], "members": [{"member": "Ag", "note": "Its own record lists doubts.", "r²SCAN+rVV10": 0.09, "PBEsol": -0.01, "rev-vdW-DF2": -0.05, "HSE06+D3(BJ)": 0.28}, {"member": "Al", "note": "Its own record lists doubts.", "r²SCAN+rVV10": 0.56, "HSE06+D3(BJ)": 0.4}, {"member": "Au", "note": "Its flat form's atoms differ in height by 1.0 Å, so that form isn't a level layer. In PBEsol its lone adatom is another, from a wider search.", "r²SCAN+rVV10": -0.18, "PBEsol": -0.08, "rev-vdW-DF2": 0.01, "HSE06+D3(BJ)": -0.09}, {"member": "Bi", "r²SCAN+rVV10": -0.64, "PBEsol": -0.6, "rev-vdW-DF2": -0.57, "HSE06+D3(BJ)": -0.63}, {"member": "Co", "note": "Its heaped form reaches 1.4 Å deeper than the flat one, into the surface or a hollow of it, and so isn't a mound on top. Its own record lists doubts.", "r²SCAN+rVV10": 0.32, "PBEsol": 0.35, "rev-vdW-DF2": 0.39, "HSE06+D3(BJ)": 0.16}, {"member": "Cu", "note": "Its own record lists doubts.", "r²SCAN+rVV10": 0.65, "PBEsol": 0.58, "rev-vdW-DF2": 0.44, "HSE06+D3(BJ)": 0.84}, {"member": "Fe", "note": "Its heaped form reaches 1.3 Å deeper than the flat one, into the surface or a hollow of it, and so isn't a mound on top. Its own record lists doubts.", "r²SCAN+rVV10": -0.17, "PBEsol": -0.44, "rev-vdW-DF2": -0.21, "HSE06+D3(BJ)": 0.52}, {"member": "In", "note": "Its own record lists doubts.", "r²SCAN+rVV10": 0.82, "PBEsol": 0.69, "rev-vdW-DF2": 0.76, "HSE06+D3(BJ)": 0.87}, {"member": "Ir", "r²SCAN+rVV10": 0.01, "PBEsol": 0.03, "rev-vdW-DF2": 0.01, "HSE06+D3(BJ)": 0.19}, {"member": "Mg", "note": "Its own record lists doubts.", "r²SCAN+rVV10": 2.12, "PBEsol": 1.65, "rev-vdW-DF2": 1.78, "HSE06+D3(BJ)": 1.75}, {"member": "Mn", "note": "Its flat form's atoms differ in height by 0.8 Å, so that form isn't a level layer. Its heaped form reaches 1.8 Å deeper than the flat one, into the surface or a hollow of it, and so isn't a mound on top. Its own record lists doubts.", "r²SCAN+rVV10": 0.64, "PBEsol": 0.86, "rev-vdW-DF2": 0.95, "HSE06+D3(BJ)": 0.62}, {"member": "Mo", "note": "Its flat form's atoms differ in height by 0.8 Å, so that form isn't a level layer. Its heaped form reaches 1.4 Å deeper than the flat one, into the surface or a hollow of it, and so isn't a mound on top. Its own record lists doubts.", "r²SCAN+rVV10": -0.23, "PBEsol": -1.19, "rev-vdW-DF2": -0.83, "HSE06+D3(BJ)": -0.1}, {"member": "Nb", "note": "Its heaped form reaches 1.5 Å deeper than the flat one, into the surface or a hollow of it, and so isn't a mound on top. Its own record lists doubts.", "r²SCAN+rVV10": -0.32, "PBEsol": -0.97, "HSE06+D3(BJ)": -0.62}, {"member": "Ni", "note": "Its heaped form reaches 1.1 Å deeper than the flat one, into the surface or a hollow of it, and so isn't a mound on top. Its own record lists doubts.", "r²SCAN+rVV10": 0.93, "PBEsol": 1.07, "rev-vdW-DF2": 1.1, "HSE06+D3(BJ)": 0.84}, {"member": "Pt", "note": "Its own record lists doubts.", "r²SCAN+rVV10": 0.59, "PBEsol": 0.67, "rev-vdW-DF2": 0.63, "HSE06+D3(BJ)": 1.01}, {"member": "Re", "note": "Its flat form's atoms differ in height by 0.9 Å, so that form isn't a level layer. Its own record lists doubts.", "r²SCAN+rVV10": -0.94, "PBEsol": -1.24, "rev-vdW-DF2": -1.23, "HSE06+D3(BJ)": -0.23}, {"member": "Rh", "note": "Its own record lists doubts.", "r²SCAN+rVV10": 0.89, "PBEsol": 0.8, "rev-vdW-DF2": 0.79, "HSE06+D3(BJ)": 1.24}, {"member": "Ru", "note": "Its own record lists doubts.", "r²SCAN+rVV10": 0.61, "PBEsol": 0.71, "rev-vdW-DF2": 0.79, "HSE06+D3(BJ)": 0.71}, {"member": "Sb", "note": "Its flat form's atoms differ in height by 1.0 Å, so that form isn't a level layer. Its own record lists doubts.", "r²SCAN+rVV10": -1.82, "PBEsol": -1.75, "rev-vdW-DF2": -1.75, "HSE06+D3(BJ)": -1.86}, {"member": "Sn", "note": "Its own record lists doubts.", "r²SCAN+rVV10": 1.17, "PBEsol": 1.17, "HSE06+D3(BJ)": 1.25}, {"member": "Ta", "note": "Its heaped form reaches 1.4 Å deeper than the flat one, into the surface or a hollow of it, and so isn't a mound on top. Its own record lists doubts.", "r²SCAN+rVV10": -0.4, "HSE06+D3(BJ)": -0.66}, {"member": "W", "note": "Its flat form's atoms differ in height by 1.1 Å, so that form isn't a level layer. Its own record lists doubts.", "r²SCAN+rVV10": -0.48, "PBEsol": -0.64, "rev-vdW-DF2": -0.7, "HSE06+D3(BJ)": -0.6}, {"member": "Zn", "note": "In PBEsol and rev-vdW-DF2 a structure is from another search. Its own record lists doubts.", "r²SCAN+rVV10": 0.43, "PBEsol": 0.41, "rev-vdW-DF2": 0.18, "HSE06+D3(BJ)": 0.31}], "agreement": {"margin": 0.05, "all methods": {"on_each_member's_sign": {"agree": 19, "disagree": 1, "too_close_to_tell": 3}, "on_each_pair's_order": {"agree": 204, "disagree": 32, "too_close_to_tell": 17}}, "HSE06+D3(BJ) against r²SCAN+rVV10": {"on_each_member's_sign": {"agree": 21, "disagree": 1, "too_close_to_tell": 1}, "on_each_pair's_order": {"agree": 218, "disagree": 14, "too_close_to_tell": 21}, "mean_difference": 0.0674, "mean_absolute_difference_as_percent_of_the_mean_size": 32.2, "mean_absolute_difference_in_changes_between_members_as_percent_of_their_mean_size": 34.2}, "PBEsol against r²SCAN+rVV10": {"on_each_member's_sign": {"agree": 19, "disagree": 0, "too_close_to_tell": 2}, "on_each_pair's_order": {"agree": 189, "disagree": 8, "too_close_to_tell": 13}, "mean_difference": -0.115, "mean_absolute_difference_as_percent_of_the_mean_size": 28.6, "mean_absolute_difference_in_changes_between_members_as_percent_of_their_mean_size": 31.2}, "rev-vdW-DF2 against r²SCAN+rVV10": {"on_each_member's_sign": {"agree": 16, "disagree": 0, "too_close_to_tell": 3}, "on_each_pair's_order": {"agree": 149, "disagree": 9, "too_close_to_tell": 13}, "mean_difference": -0.0605, "mean_absolute_difference_as_percent_of_the_mean_size": 26.7, "mean_absolute_difference_in_changes_between_members_as_percent_of_their_mean_size": 27.1}}}, {"quantity": "binding per atom, against lone adatoms, in eV", "methods_and_checks": ["Slab DFT in our DFT code, on the lowest flat and heaped clusters that a search with learned potentials and DFT found. Each semilocal method relaxed those, and any hybrid's or VASP's values are single points. A positive binding is a gain. One that breaks or much stretches a bond of the slab counts as reacted, and is used only where no other was found, or where most clusters react. A cluster is heaped if an atom sits on top of others, or stands over 1.2 Å above one and clearly further from the slab, so an upright one counts. Any other is called flat, and can be tilted, puckered or even three-dimensional. Either may be a saddle. This method missed our own marks against measurements. In r²SCAN+rVV10, dimers' binding on metals had a median error of 47% (0.09 eV; always guessing the measured median gives 34%), too strong in 6 of 14, with the right sign in 10 of 11 changes over 0.1 eV. Lone atoms' binding, nearly all on metals, had a median error of 26% (0.53 eV; always guessing the measured median gives 15%), too strong in 21 of 26, with the right sign in 48 of 62 changes over 0.1 eV. Whether the flat cluster of six is the lower gave the observed wetting in 50 of 59 pairs, and wrongly said 'wets' in 9 and 'does not wet' in 0, while guessing that metals alone are wetted gets 50. No nitride, silica or passivated face was among these. The search can miss a form's lowest cluster, and the slab, its mesh or a sheet's cell can be too small. A search of twice the effort from another seed, on 25 random pairs whose surface mostly stays intact, ended over 0.1 eV lower for 8 of 129 structures and as much higher for 1 (by at most 1.2 eV, or 11% of that one's binding against free atoms). It found 6 forms that the first hadn't, and missed 3. With a denser mesh (and a metal one layer thicker) or a wider sheet, the binding per atom of 12 clusters of four against free atoms moved by at most 0.09 eV (2%). Heaped less flat moved by at most 0.11 eV (10% of its mean size), but for one case whose new search missed the lowest heap, by 2.0 eV."], "members": [{"member": "Ag", "note": "Its own record lists doubts.", "r²SCAN+rVV10": 0.17, "PBEsol": 0.22, "rev-vdW-DF2": 0.31, "HSE06+D3(BJ)": 0.2}, {"member": "Al", "note": "Its own record lists doubts.", "r²SCAN+rVV10": -0.67, "HSE06+D3(BJ)": -0.56}, {"member": "Au", "note": "Its flat form's atoms differ in height by 1.0 Å, so that form isn't a level layer. In PBEsol its lone adatom is another, from a wider search.", "r²SCAN+rVV10": 0.62, "PBEsol": 0.5, "rev-vdW-DF2": 0.59, "HSE06+D3(BJ)": 0.59}, {"member": "Bi", "r²SCAN+rVV10": 0.77, "PBEsol": 0.82, "rev-vdW-DF2": 0.75, "HSE06+D3(BJ)": 0.89}, {"member": "Co", "note": "Its heaped form reaches 1.4 Å deeper than the flat one, into the surface or a hollow of it, and so isn't a mound on top. Its own record lists doubts.", "r²SCAN+rVV10": -0.03, "PBEsol": 0.07, "rev-vdW-DF2": 0.08, "HSE06+D3(BJ)": -0.09}, {"member": "Cu", "note": "Its own record lists doubts.", "r²SCAN+rVV10": 0.18, "PBEsol": 0.2, "rev-vdW-DF2": 0.27, "HSE06+D3(BJ)": 0.15}, {"member": "Fe", "note": "Its heaped form reaches 1.3 Å deeper than the flat one, into the surface or a hollow of it, and so isn't a mound on top. Its own record lists doubts.", "r²SCAN+rVV10": -0.17, "PBEsol": 0.03, "rev-vdW-DF2": 0.01, "HSE06+D3(BJ)": -0.27}, {"member": "In", "note": "Its own record lists doubts.", "r²SCAN+rVV10": 0.2, "PBEsol": 0.29, "rev-vdW-DF2": 0.18, "HSE06+D3(BJ)": 0.26}, {"member": "Ir", "r²SCAN+rVV10": 0.27, "PBEsol": 0.15, "rev-vdW-DF2": 0.25, "HSE06+D3(BJ)": 0.17}, {"member": "Mg", "note": "Its own record lists doubts.", "r²SCAN+rVV10": -0.17, "PBEsol": 0.03, "rev-vdW-DF2": 0.09, "HSE06+D3(BJ)": -0.06}, {"member": "Mn", "note": "Its flat form's atoms differ in height by 0.8 Å, so that form isn't a level layer. Its heaped form reaches 1.8 Å deeper than the flat one, into the surface or a hollow of it, and so isn't a mound on top. Its own record lists doubts.", "r²SCAN+rVV10": -0.54, "PBEsol": -0.48, "rev-vdW-DF2": -0.39, "HSE06+D3(BJ)": -0.51}, {"member": "Mo", "note": "Its flat form's atoms differ in height by 0.8 Å, so that form isn't a level layer. Its heaped form reaches 1.4 Å deeper than the flat one, into the surface or a hollow of it, and so isn't a mound on top. Its own record lists doubts.", "r²SCAN+rVV10": -0.11, "PBEsol": 0.18, "rev-vdW-DF2": 0.14, "HSE06+D3(BJ)": -0.15}, {"member": "Nb", "note": "Its heaped form reaches 1.5 Å deeper than the flat one, into the surface or a hollow of it, and so isn't a mound on top. Its own record lists doubts.", "r²SCAN+rVV10": -0.32, "PBEsol": -0.14, "rev-vdW-DF2": -0.2, "HSE06+D3(BJ)": -0.1}, {"member": "Ni", "note": "Its heaped form reaches 1.1 Å deeper than the flat one, into the surface or a hollow of it, and so isn't a mound on top. Its own record lists doubts.", "r²SCAN+rVV10": 0.16, "PBEsol": -0.05, "rev-vdW-DF2": 0.05, "HSE06+D3(BJ)": 0.08}, {"member": "Pd", "note": "Its own record lists doubts.", "r²SCAN+rVV10": -0.04, "PBEsol": -0.18, "rev-vdW-DF2": -0.09, "HSE06+D3(BJ)": 0.07}, {"member": "Pt", "note": "Its own record lists doubts.", "r²SCAN+rVV10": 0.1, "PBEsol": -0.08, "rev-vdW-DF2": 0.05, "HSE06+D3(BJ)": 0.11}, {"member": "Re", "note": "Its flat form's atoms differ in height by 0.9 Å, so that form isn't a level layer. Its own record lists doubts.", "r²SCAN+rVV10": 0.58, "PBEsol": 0.77, "rev-vdW-DF2": 0.85, "HSE06+D3(BJ)": 0.16}, {"member": "Rh", "note": "Its own record lists doubts.", "r²SCAN+rVV10": 0.1, "PBEsol": 0.03, "rev-vdW-DF2": 0.12, "HSE06+D3(BJ)": 0.11}, {"member": "Ru", "note": "Its own record lists doubts.", "r²SCAN+rVV10": 0.15, "PBEsol": 0.28, "rev-vdW-DF2": 0.38, "HSE06+D3(BJ)": -0.08}, {"member": "Sb", "note": "Its flat form's atoms differ in height by 1.0 Å, so that form isn't a level layer. Its own record lists doubts.", "r²SCAN+rVV10": 0.9, "PBEsol": 0.89, "rev-vdW-DF2": 0.92, "HSE06+D3(BJ)": 0.99}, {"member": "Sn", "note": "Its own record lists doubts.", "r²SCAN+rVV10": 0.39, "PBEsol": 0.37, "HSE06+D3(BJ)": 0.4}, {"member": "Ta", "note": "Its heaped form reaches 1.4 Å deeper than the flat one, into the surface or a hollow of it, and so isn't a mound on top. Its own record lists doubts.", "r²SCAN+rVV10": -0.68, "PBEsol": -0.61, "rev-vdW-DF2": -0.63, "HSE06+D3(BJ)": -0.5}, {"member": "W", "note": "Its flat form's atoms differ in height by 1.1 Å, so that form isn't a level layer. Its own record lists doubts.", "r²SCAN+rVV10": -0.08, "PBEsol": 0.05, "rev-vdW-DF2": 0.12, "HSE06+D3(BJ)": -0.26}, {"member": "Zn", "note": "In PBEsol and rev-vdW-DF2 a structure is from another search. Its own record lists doubts.", "r²SCAN+rVV10": 0.16, "PBEsol": 0.24, "rev-vdW-DF2": 0.14, "HSE06+D3(BJ)": 0.19}], "agreement": {"margin": 0.04, "all methods": {"on_each_member's_sign": {"agree": 14, "disagree": 8, "too_close_to_tell": 2}, "on_each_pair's_order": {"agree": 190, "disagree": 42, "too_close_to_tell": 44}}, "HSE06+D3(BJ) against r²SCAN+rVV10": {"on_each_member's_sign": {"agree": 21, "disagree": 1, "too_close_to_tell": 2}, "on_each_pair's_order": {"agree": 222, "disagree": 11, "too_close_to_tell": 43}, "mean_difference": -0.00625, "mean_absolute_difference_as_percent_of_the_mean_size": 31.6, "mean_absolute_difference_in_changes_between_members_as_percent_of_their_mean_size": 32.9}, "PBEsol against r²SCAN+rVV10": {"on_each_member's_sign": {"agree": 14, "disagree": 4, "too_close_to_tell": 5}, "on_each_pair's_order": {"agree": 197, "disagree": 21, "too_close_to_tell": 35}, "mean_difference": 0.0422, "mean_absolute_difference_as_percent_of_the_mean_size": 39.3, "mean_absolute_difference_in_changes_between_members_as_percent_of_their_mean_size": 36.2}, "rev-vdW-DF2 against r²SCAN+rVV10": {"on_each_member's_sign": {"agree": 16, "disagree": 3, "too_close_to_tell": 3}, "on_each_pair's_order": {"agree": 179, "disagree": 13, "too_close_to_tell": 39}, "mean_difference": 0.0805, "mean_absolute_difference_as_percent_of_the_mean_size": 37.1, "mean_absolute_difference_in_changes_between_members_as_percent_of_their_mean_size": 31.6}}}, {"quantity": "energy per atom over the bulk metal, in eV", "methods_and_checks": ["Slab DFT in our DFT code, on the lowest flat and heaped clusters that a search with learned potentials and DFT found. Each semilocal method relaxed those, and any hybrid's or VASP's values are single points. A positive binding is a gain. One that breaks or much stretches a bond of the slab counts as reacted, and is used only where no other was found, or where most clusters react. A cluster is heaped if an atom sits on top of others, or stands over 1.2 Å above one and clearly further from the slab, so an upright one counts. Any other is called flat, and can be tilted, puckered or even three-dimensional. Either may be a saddle. This method missed our own marks against measurements. In r²SCAN+rVV10, dimers' binding on metals had a median error of 47% (0.09 eV; always guessing the measured median gives 34%), too strong in 6 of 14, with the right sign in 10 of 11 changes over 0.1 eV. Lone atoms' binding, nearly all on metals, had a median error of 26% (0.53 eV; always guessing the measured median gives 15%), too strong in 21 of 26, with the right sign in 48 of 62 changes over 0.1 eV. Whether the flat cluster of six is the lower gave the observed wetting in 50 of 59 pairs, and wrongly said 'wets' in 9 and 'does not wet' in 0, while guessing that metals alone are wetted gets 50. No nitride, silica or passivated face was among these. The search can miss a form's lowest cluster, and the slab, its mesh or a sheet's cell can be too small. A search of twice the effort from another seed, on 25 random pairs whose surface mostly stays intact, ended over 0.1 eV lower for 8 of 129 structures and as much higher for 1 (by at most 1.2 eV, or 11% of that one's binding against free atoms). It found 6 forms that the first hadn't, and missed 3. With a denser mesh (and a metal one layer thicker) or a wider sheet, the binding per atom of 12 clusters of four against free atoms moved by at most 0.09 eV (2%). Heaped less flat moved by at most 0.11 eV (10% of its mean size), but for one case whose new search missed the lowest heap, by 2.0 eV."], "members": [{"member": "Ag", "note": "Its own record lists doubts.", "r²SCAN+rVV10": 0.49, "PBEsol": 0.45, "rev-vdW-DF2": 0.39}, {"member": "Al", "note": "Its own record lists doubts.", "r²SCAN+rVV10": -0.77}, {"member": "Au", "note": "Its flat form's atoms differ in height by 1.0 Å, so that form isn't a level layer. In PBEsol its lone adatom is another, from a wider search.", "r²SCAN+rVV10": 0.42, "PBEsol": 0.38, "rev-vdW-DF2": 0.31}, {"member": "Co", "note": "Its heaped form reaches 1.4 Å deeper than the flat one, into the surface or a hollow of it, and so isn't a mound on top. Its own record lists doubts.", "r²SCAN+rVV10": 0.33, "PBEsol": 0.63, "rev-vdW-DF2": 0.56}, {"member": "Cu", "note": "Its own record lists doubts.", "r²SCAN+rVV10": 0.28, "PBEsol": 0.27, "rev-vdW-DF2": 0.21}, {"member": "Fe", "note": "Its heaped form reaches 1.3 Å deeper than the flat one, into the surface or a hollow of it, and so isn't a mound on top. Its own record lists doubts.", "r²SCAN+rVV10": 0.22, "PBEsol": 0.48, "rev-vdW-DF2": 0.42}, {"member": "Ir", "r²SCAN+rVV10": 1.31, "PBEsol": 1.36, "rev-vdW-DF2": 1.24}, {"member": "Mg", "note": "Its own record lists doubts.", "r²SCAN+rVV10": -1.63, "PBEsol": -1.46, "rev-vdW-DF2": -1.59}, {"member": "Mo", "note": "Its flat form's atoms differ in height by 0.8 Å, so that form isn't a level layer. Its heaped form reaches 1.4 Å deeper than the flat one, into the surface or a hollow of it, and so isn't a mound on top. Its own record lists doubts.", "r²SCAN+rVV10": 0.99, "PBEsol": 0.93, "rev-vdW-DF2": 0.92}, {"member": "Nb", "note": "Its heaped form reaches 1.5 Å deeper than the flat one, into the surface or a hollow of it, and so isn't a mound on top. Its own record lists doubts.", "r²SCAN+rVV10": 0.12, "PBEsol": 0.12, "rev-vdW-DF2": 0.13}, {"member": "Ni", "note": "Its heaped form reaches 1.1 Å deeper than the flat one, into the surface or a hollow of it, and so isn't a mound on top. Its own record lists doubts.", "r²SCAN+rVV10": 0.23, "PBEsol": 0.39, "rev-vdW-DF2": 0.29}, {"member": "Pd", "note": "Its own record lists doubts.", "r²SCAN+rVV10": 0.14, "PBEsol": 0.1, "rev-vdW-DF2": 0.06}, {"member": "Pt", "note": "Its own record lists doubts.", "r²SCAN+rVV10": 0.42, "PBEsol": 0.4, "rev-vdW-DF2": 0.32}, {"member": "Re", "note": "Its flat form's atoms differ in height by 0.9 Å, so that form isn't a level layer. Its own record lists doubts.", "r²SCAN+rVV10": 1.62, "PBEsol": 1.68, "rev-vdW-DF2": 1.55}, {"member": "Rh", "note": "Its own record lists doubts.", "r²SCAN+rVV10": 0.64, "PBEsol": 0.77, "rev-vdW-DF2": 0.66}, {"member": "Ru", "note": "Its own record lists doubts.", "r²SCAN+rVV10": 1.2, "PBEsol": 1.35, "rev-vdW-DF2": 1.2}, {"member": "Ta", "note": "Its heaped form reaches 1.4 Å deeper than the flat one, into the surface or a hollow of it, and so isn't a mound on top. Its own record lists doubts.", "r²SCAN+rVV10": 0.64, "PBEsol": 0.59, "rev-vdW-DF2": 0.58}, {"member": "W", "note": "Its flat form's atoms differ in height by 1.1 Å, so that form isn't a level layer. Its own record lists doubts.", "r²SCAN+rVV10": 1.74, "PBEsol": 1.68, "rev-vdW-DF2": 1.55}, {"member": "Zn", "note": "In PBEsol and rev-vdW-DF2 a structure is from another search. Its own record lists doubts.", "r²SCAN+rVV10": -0.36, "PBEsol": -0.33, "rev-vdW-DF2": -0.43}], "agreement": {"margin": 0.04, "all methods": {"on_each_member's_sign": {"agree": 18, "disagree": 0}, "on_each_pair's_order": {"agree": 136, "disagree": 7, "too_close_to_tell": 10}}, "PBEsol against r²SCAN+rVV10": {"on_each_member's_sign": {"agree": 18, "disagree": 0}, "on_each_pair's_order": {"agree": 136, "disagree": 7, "too_close_to_tell": 10}, "mean_difference": 0.055, "mean_absolute_difference_as_percent_of_the_mean_size": 12.8, "mean_absolute_difference_in_changes_between_members_as_percent_of_their_mean_size": 15.4}, "rev-vdW-DF2 against r²SCAN+rVV10": {"on_each_member's_sign": {"agree": 18, "disagree": 0}, "on_each_pair's_order": {"agree": 136, "disagree": 7, "too_close_to_tell": 10}, "mean_difference": -0.0239, "mean_absolute_difference_as_percent_of_the_mean_size": 12.1, "mean_absolute_difference_in_changes_between_members_as_percent_of_their_mean_size": 13.7}}}]}